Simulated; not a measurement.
{"material": "I4₁/amd TiO₂(101) on Pnna SnWO₄(010)", "family": "junctions of semiconductors and insulators", "design": {"substrate": "SnWO4", "film": "TiO2 I4_1/amd", "fit": 1}, "method": "One abrupt interface between two stoichiometric slabs in vacuum, at 0 K, with the film strained to the substrate. Indices are on the axes of each space group's standard setting. Each crystal was relaxed beforehand in r²SCAN+rVV10 in VASP. The learned potential PET-MAD ranked its faces and endings, and with D3 chose the arrangement, and but for magnetic metals and some other magnets set the film's thinning and inner displacements and each slab's far face, which DFT holds as they are. r²SCAN+rVV10 in our DFT code (PAW, 480 eV, dipole correction) relaxed up to 6 Å on each side of the interface, and the same atoms of each slab alone, for up to three pairs of endings. The values are those of the pair with the highest work of separation less the cost of its two cuts, which is the potential's less what the bare slabs gain in DFT. Band edges are those of the unstrained bulk crystals in HSE06, plus any spin–orbit shift from r²SCAN in VASP, lined up by the atoms' potentials in each slab's middle, and followed to the interface along any field there.", "check_against_measurements": {"summary": "The valence offsets were compared with published measurements on 103 pairs, whatever face was measured, and the conduction offsets on 40, many of them derived from measured gaps. They were 0.91 and 0.93 eV off (root mean square). Half of the valence offsets were within 0.38 eV, but 19 missed by over 1 eV, and the worst by 3.9 eV. Sorted afterwards, those with a face that is said to be made neutral by a partly filled plane, or with a warning of a field, did no better than predicting no change, and those with a gap of over 6 eV were about 1.2 eV off. The work and the dipole are unchecked. About a fifth of the library was added after this comparison: most of its magnets, ordered alloys and semimetals, every crystal of over 24 atoms, and those with Pr, Nd or a noble gas.", "properties": {"valence offset": {"bar": "missed, with a mean error in a change of 0.92 eV, against a bar of 0.35 and 1.76 for predicting no change", "least_change_taken_as_resolved": "0.95 eV"}, "conduction offset": {"bar": "missed, with a mean error in a change of 0.70 eV, against a bar of 0.35 and 1.42 for predicting no change", "least_change_taken_as_resolved": "0.95 eV"}}}, "known_limit": "Our DFT code often warns that a k-mesh, which is shifted off Γ, lacks the crystal's symmetry. For 107 bulk crystals with that warning, the HSE06 gaps were within 0.1 eV of VASP's. Its effect on the slabs is untested.", "warnings": ["Nothing tests how far the two crystals would react in time, or whether this interface could be grown. Other faces, endings or oxygen contents can give very different values."], "caution": "Some of these results are doubtful; see the notes after them.", "substrate": {"formula": "SnWO4", "space_group": "Pnna", "lattice_lengths_A": [5.564, 11.667, 4.98], "face": "(010)", "cells_in_the_ending": 1, "outer_planes_before_relaxing": "Sn, O₂ at 1.2 Å, O₂ at 2.4 Å, W₂ at 2.9 Å (the cut goes through a plane of Sn₂, and leaves it partly filled, with Sn)", "on_the_relaxed_bare_face": "each element's outermost atom lies at a depth of 0.0 Å for Sn, 0.8 Å for O and 2.5 Å for W", "hse06_gap_eV": 1.78, "r2scan_rvv10_gap_without_spin_orbit_coupling_eV": 1.25, "spin_orbit_coupling_included": true, "bare_ionisation_energy_eV": 5.54, "bare_electron_affinity_eV": 3.77}, "film": {"formula": "TiO2", "space_group": "I4_1/amd", "lattice_lengths_A": [3.785, 3.785, 9.516], "face": "(101)", "cells_in_the_ending": 1, "outer_planes_before_relaxing": "O, TiO at 0.8 Å, TiO at 1.5 Å, O at 2.3 Å", "on_the_relaxed_bare_face": "each element's outermost atom lies at a depth of 0.0 Å for O and 0.8 Å for Ti", "note": "The lattice lengths are the unstrained crystal's, and the bare levels the strained film's.", "hse06_gap_eV": 3.59, "r2scan_rvv10_gap_without_spin_orbit_coupling_eV": 2.48, "spin_orbit_coupling_included": false, "bare_ionisation_energy_eV": 8.46, "bare_electron_affinity_eV": 4.87}, "fit": "3 cells of TiO₂(101) on 2 of SnWO₄(010), with [1-3-1] along [101], in 55.4 Å² and 204 atoms; the film is strained by −2.0% and −2.8% in the plane and +2.6% along its normal", "values": {"valence_offset_eV": -2.98, "conduction_offset_eV": -1.17, "work_of_separation_J_per_m2": 0.35, "shortest_distance_across_A": 2.48, "interface_dipole_eV": -0.07, "alignment": "staggered (type II), with the lower conduction edge in TiO₂ and the higher valence edge in SnWO₄"}, "standard_errors": {"valence_offset_eV": 0.05, "conduction_offset_eV": 0.05, "interface_dipole_eV": 0.05}, "definitions": {"valence_offset_eV": "The film's valence edge less the substrate's.", "conduction_offset_eV": "The film's conduction edge less the substrate's.", "work_of_separation_J_per_m2": "The energy to part the interface into two relaxed slabs, with the film still strained.", "shortest_distance_across_A": "The shortest distance between an atom of the substrate and one of the film.", "interface_dipole_eV": "How far joining raises the film's levels against the substrate's, from where a common vacuum level puts them.", "standard_errors": "Rough allowances for tied endings, a field in a slab, charge in r²SCAN's bands or a semimetal's gap on the k-mesh. They aren't statistical, and leave out the method's own error."}, "search": ["the learned potential PET-MAD, with D3's dispersion, relaxed 32 placings, and has a work of separation of 0.37 J/m² for this one", "SnWO₄ ends, before relaxing and in one cell of its face, in Sn, O₂ at 1.2 Å, O₂ at 2.4 Å, W₂ at 2.9 Å (the cut goes through a plane of Sn₂, and leaves it partly filled, with Sn)", "TiO₂ ends, before relaxing and in one cell of its face, in O, TiO at 0.8 Å, TiO at 1.5 Å, O at 2.3 Å"], "other_endings": [], "bonding": "shortest distance across 2.48 Å (O–Sn, the film's atom first); contacts within 1.17 times their covalent radii and 0.7 Å of both atoms' shortest: Ti–Sn 1.8 per nm² at 3.35 Å", "structure": {"cell_A": [[4.98, 5.564, 0.0], [-4.98, 5.564, 0.0], [0.0, 0.0, 60.48]], "symbols": "Sn O O O O W W O O O O Sn Sn O O O O W W O O O O Sn Sn O O O O W W O O O O Sn Sn O O O O W W O O O O Sn Sn O O O O W W O O O O Sn Sn O O O O W W O O O O Sn Sn O O O O W W O O O O Sn Sn O O O O W W O O O O Sn O Ti O O Ti O O Ti O O Ti O O Ti O O Ti O O Ti O O Ti O O Ti O O Ti O O Ti O O Ti O O Ti O O Ti O O Ti O O Ti O O Ti O O Ti O O Ti O O Ti O O Ti O O Ti O O Ti O O Ti O O Ti O O Ti O O Ti O O Ti O O Ti O O Ti O O Ti O O Ti O O Ti O O Ti O O Ti O O Ti O", "substrate_atoms": 96, "positions_from_the_learned_potential_A": [[-1.22, 9.47, 7.88], [0.46, 4.72, 8.78], [-0.6, 7.65, 8.73], [-2.66, 6.31, 9.87], [2.75, 3.66, 9.82], [-1.28, 7.29, 10.4], [1.23, 4.56, 10.44], [-0.17, 0.43, 10.98], [0.26, 8.75, 11.01], [1.99, 5.02, 12.13], [-2.0, 7.81, 12.07], [3.59, 4.17, 13.3], [-3.59, 6.95, 13.3], [-2.0, 6.12, 14.52], [2.0, 3.33, 14.52], [-0.0, 10.43, 15.66], [0.0, 2.08, 15.66], [1.24, 3.68, 16.22], [-1.24, 6.46, 16.22], [2.49, 4.86, 16.77], [-2.49, 7.65, 16.77], [-0.49, 6.12, 17.92], [0.49, 3.33, 17.92], [-1.1, 9.74, 19.13], [1.1, 1.39, 19.13], [0.49, 5.01, 20.35], [-0.49, 7.79, 20.35], [-2.49, 6.26, 21.49], [2.49, 3.48, 21.49], [-1.24, 7.45, 22.05], [1.24, 4.67, 22.05], [0.0, 0.7, 22.61], [-0.0, 9.05, 22.61], [2.0, 5.01, 23.75], [-2.0, 7.79, 23.75], [3.59, 4.17, 24.97], [-3.59, 6.95, 24.97], [-1.96, 6.06, 26.08], [2.01, 3.29, 26.18], [0.16, 10.71, 27.24], [-0.25, 2.33, 27.28], [1.29, 3.74, 27.9], [-1.2, 6.53, 27.8], [2.64, 4.79, 28.38], [-2.71, 7.41, 28.34], [-0.4, 6.43, 29.45], [0.72, 3.31, 29.59], [1.16, 1.41, 30.39], [-1.22, 3.9, 7.88], [0.46, 10.29, 8.78], [-0.6, 2.09, 8.73], [2.32, 6.31, 9.87], [-2.23, 3.66, 9.82], [-1.28, 1.72, 10.4], [-3.75, 4.56, 10.44], [-0.17, 5.99, 10.98], [0.26, 3.18, 11.01], [-2.99, 5.02, 12.13], [-2.0, 2.25, 12.07], [-1.39, 4.17, 13.3], [1.39, 6.95, 13.3], [2.98, 6.12, 14.52], [-2.98, 3.33, 14.52], [-0.0, 4.86, 15.66], [0.0, 7.65, 15.66], [1.24, 9.24, 16.22], [3.73, 6.46, 16.22], [-2.49, 4.86, 16.77], [2.49, 7.65, 16.77], [-0.49, 0.55, 17.92], [0.49, 8.9, 17.92], [-1.1, 4.17, 19.13], [1.1, 6.95, 19.13], [0.49, 10.57, 20.35], [-0.49, 2.23, 20.35], [2.49, 6.26, 21.49], [-2.49, 3.48, 21.49], [-1.24, 1.89, 22.05], [-3.73, 4.67, 22.05], [0.0, 6.26, 22.61], [-0.0, 3.48, 22.61], [-2.98, 5.01, 23.75], [2.98, 7.79, 23.75], [-1.39, 4.17, 24.97], [1.39, 6.95, 24.97], [2.97, 6.08, 26.12], [1.99, 8.87, 26.14], [0.14, 5.02, 27.33], [-0.23, 7.89, 27.18], [1.26, 9.41, 27.81], [3.69, 6.56, 27.83], [-2.33, 4.79, 28.39], [2.2, 7.5, 28.39], [-0.58, 0.79, 29.5], [0.5, 9.08, 29.43], [1.18, 7.36, 30.38], [1.08, 7.77, 52.6], [2.71, 7.77, 51.81], [-1.76, 4.07, 52.08], [-0.4, 2.21, 51.08], [-0.0, 4.07, 51.1], [1.84, 7.78, 50.25], [-0.37, 4.06, 49.06], [1.37, 7.78, 48.34], [-3.22, 4.07, 48.21], [-1.76, 2.21, 47.54], [-1.4, 4.07, 47.36], [0.4, 7.79, 46.69], [-1.76, 4.05, 45.46], [0.05, 4.06, 44.78], [0.41, 9.63, 44.62], [1.86, 7.78, 43.93], [-2.76, 4.07, 43.75], [-0.96, 4.08, 43.08], [-3.12, 4.05, 41.85], [-1.31, 4.06, 41.17], [-0.95, 2.21, 41.01], [0.5, 7.78, 40.32], [0.86, 9.63, 40.15], [-2.32, 4.08, 39.47], [0.5, 9.62, 38.25], [-2.68, 4.06, 37.56], [2.67, 7.77, 37.42], [-0.87, 4.06, 36.72], [-0.48, 2.21, 36.62], [1.28, 9.63, 35.87], [-0.93, 2.23, 34.66], [0.93, 9.62, 33.86], [1.33, 7.78, 33.87], [-2.29, 4.07, 32.85], [-1.79, 2.21, 33.08], [-0.14, 2.18, 32.29], [-3.9, 5.92, 52.6], [-2.27, 5.92, 51.81], [-1.76, 7.77, 52.08], [-0.4, 5.92, 51.08], [-0.0, 7.77, 51.1], [-3.14, 5.92, 50.25], [-0.37, 7.77, 49.06], [-3.61, 5.92, 48.34], [1.76, 2.21, 48.21], [-1.76, 5.92, 47.54], [-1.4, 7.78, 47.36], [-4.58, 5.93, 46.69], [-1.76, 7.76, 45.46], [0.05, 7.77, 44.78], [0.41, 2.21, 44.62], [-3.12, 5.92, 43.93], [-2.76, 7.78, 43.75], [-0.96, 7.79, 43.08], [1.86, 2.2, 41.85], [-1.31, 7.77, 41.17], [-0.95, 5.92, 41.01], [-4.48, 5.92, 40.32], [0.86, 2.21, 40.15], [-2.32, 7.79, 39.47], [0.5, 2.2, 38.25], [-2.68, 7.77, 37.56], [-2.32, 5.92, 37.42], [-0.87, 7.77, 36.7], [-0.48, 5.92, 36.62], [1.27, 2.21, 35.86], [-0.94, 5.89, 34.68], [0.93, 2.21, 33.91], [-3.68, 5.92, 33.85], [-2.31, 7.79, 32.92], [-1.8, 5.91, 33.09], [-0.15, 5.99, 32.34], [1.08, 4.07, 52.6], [2.71, 4.07, 51.81], [3.22, 5.92, 52.08], [-0.4, 9.63, 51.08], [-0.0, 0.36, 51.1], [1.84, 4.07, 50.25], [4.61, 5.92, 49.06], [1.37, 4.07, 48.34], [1.76, 5.92, 48.21], [3.22, 4.07, 47.54], [3.58, 5.92, 47.36], [0.4, 4.08, 46.69], [3.22, 5.91, 45.46], [0.05, 0.35, 44.78], [0.41, 5.92, 44.62], [1.86, 4.07, 43.93], [2.22, 5.92, 43.75], [4.02, 5.93, 43.08], [1.86, 5.91, 41.85], [3.67, 5.92, 41.17], [-0.95, 9.63, 41.01], [0.5, 4.07, 40.32], [0.86, 5.92, 40.15], [2.66, 5.93, 39.47], [0.5, 5.91, 38.25], [2.3, 5.92, 37.56], [2.66, 4.07, 37.42], [4.11, 5.92, 36.71], [-0.46, 9.63, 36.62], [1.27, 5.93, 35.87], [-0.92, 9.64, 34.7], [0.92, 5.92, 33.89], [1.28, 4.07, 33.85], [2.69, 5.91, 32.91], [3.2, 4.07, 33.13], [-0.15, 9.59, 32.34]], "relaxed_positions_A": [[-1.22, 9.47, 7.88], [0.46, 4.72, 8.78], [-0.6, 7.65, 8.73], [-2.66, 6.31, 9.87], [2.75, 3.66, 9.82], [-1.28, 7.29, 10.4], [1.23, 4.56, 10.44], [-0.17, 0.43, 10.98], [0.26, 8.75, 11.01], [1.99, 5.02, 12.13], [-2.0, 7.81, 12.07], [3.59, 4.17, 13.3], [-3.59, 6.95, 13.3], [-2.0, 6.12, 14.52], [2.0, 3.33, 14.52], [-0.0, 10.43, 15.66], [0.0, 2.08, 15.66], [1.24, 3.68, 16.22], [-1.24, 6.46, 16.22], [2.49, 4.86, 16.77], [-2.49, 7.65, 16.77], [-0.49, 6.12, 17.92], [0.49, 3.33, 17.92], [-1.1, 9.74, 19.13], [1.1, 1.39, 19.13], [0.49, 5.01, 20.35], [-0.49, 7.79, 20.35], [-2.49, 6.26, 21.49], [2.49, 3.48, 21.49], [-1.24, 7.45, 22.05], [1.24, 4.67, 22.05], [0.0, 0.7, 22.61], [-0.0, 9.05, 22.61], [2.0, 5.01, 23.75], [-2.0, 7.79, 23.75], [3.59, 4.17, 24.97], [-3.59, 6.95, 24.97], [-1.95, 6.09, 26.11], [2.01, 3.3, 26.23], [0.16, 10.74, 27.28], [-0.27, 2.36, 27.32], [1.3, 3.75, 27.92], [-1.19, 6.53, 27.81], [2.63, 4.82, 28.42], [-2.72, 7.42, 28.37], [-0.42, 6.45, 29.5], [0.74, 3.32, 29.62], [1.2, 1.4, 30.35], [-1.22, 3.9, 7.88], [0.46, 10.29, 8.78], [-0.6, 2.09, 8.73], [2.32, 6.31, 9.87], [-2.23, 3.66, 9.82], [-1.28, 1.72, 10.4], [-3.75, 4.56, 10.44], [-0.17, 5.99, 10.98], [0.26, 3.18, 11.01], [-2.99, 5.02, 12.13], [-2.0, 2.25, 12.07], [-1.39, 4.17, 13.3], [1.39, 6.95, 13.3], [2.98, 6.12, 14.52], [-2.98, 3.33, 14.52], [-0.0, 4.86, 15.66], [0.0, 7.65, 15.66], [1.24, 9.24, 16.22], [3.73, 6.46, 16.22], [-2.49, 4.86, 16.77], [2.49, 7.65, 16.77], [-0.49, 0.55, 17.92], [0.49, 8.9, 17.92], [-1.1, 4.17, 19.13], [1.1, 6.95, 19.13], [0.49, 10.57, 20.35], [-0.49, 2.23, 20.35], [2.49, 6.26, 21.49], [-2.49, 3.48, 21.49], [-1.24, 1.89, 22.05], [-3.73, 4.67, 22.05], [0.0, 6.26, 22.61], [-0.0, 3.48, 22.61], [-2.98, 5.01, 23.75], [2.98, 7.79, 23.75], [-1.39, 4.17, 24.97], [1.39, 6.95, 24.97], [2.97, 6.1, 26.15], [2.0, 8.89, 26.18], [0.14, 5.05, 27.37], [-0.24, 7.92, 27.24], [1.26, 9.42, 27.83], [3.7, 6.56, 27.84], [-2.34, 4.82, 28.42], [2.2, 7.51, 28.43], [-0.58, 0.81, 29.53], [0.51, 9.1, 29.48], [1.18, 7.37, 30.38], [1.04, 7.78, 52.6], [2.67, 7.78, 51.82], [-1.8, 4.07, 52.08], [-0.43, 2.21, 51.08], [-0.04, 4.07, 51.1], [1.8, 7.78, 50.25], [-0.41, 4.07, 49.07], [1.33, 7.78, 48.34], [-3.25, 4.07, 48.21], [-1.8, 2.21, 47.54], [-1.44, 4.07, 47.37], [0.37, 7.79, 46.69], [-1.8, 4.05, 45.47], [0.01, 4.06, 44.79], [0.37, 9.63, 44.62], [1.82, 7.78, 43.93], [-2.8, 4.07, 43.76], [-0.99, 4.08, 43.09], [-3.16, 4.05, 41.86], [-1.35, 4.06, 41.18], [-0.99, 2.21, 41.01], [0.46, 7.78, 40.32], [0.82, 9.63, 40.15], [-2.35, 4.08, 39.48], [0.46, 9.62, 38.25], [-2.71, 4.06, 37.57], [2.64, 7.77, 37.44], [-0.91, 4.06, 36.71], [-0.52, 2.21, 36.59], [1.26, 9.63, 35.89], [-0.94, 2.22, 34.65], [0.93, 9.63, 33.86], [1.34, 7.77, 33.88], [-2.3, 4.07, 32.86], [-1.8, 2.2, 33.03], [-0.13, 2.17, 32.3], [-3.94, 5.92, 52.6], [-2.31, 5.92, 51.82], [-1.8, 7.78, 52.08], [-0.43, 5.92, 51.08], [-0.04, 7.78, 51.1], [-3.18, 5.92, 50.25], [-0.41, 7.77, 49.07], [-3.65, 5.92, 48.34], [1.73, 2.21, 48.21], [-1.8, 5.92, 47.54], [-1.44, 7.78, 47.37], [-4.61, 5.93, 46.69], [-1.8, 7.76, 45.47], [0.01, 7.77, 44.79], [0.37, 2.21, 44.62], [-3.16, 5.92, 43.93], [-2.8, 7.78, 43.76], [-0.99, 7.79, 43.09], [1.82, 2.2, 41.86], [-1.35, 7.77, 41.18], [-0.99, 5.92, 41.01], [-4.52, 5.92, 40.32], [0.82, 2.21, 40.15], [-2.35, 7.79, 39.48], [0.46, 2.2, 38.25], [-2.71, 7.77, 37.57], [-2.34, 5.92, 37.44], [-0.91, 7.77, 36.7], [-0.51, 5.92, 36.59], [1.25, 2.21, 35.88], [-0.95, 5.9, 34.67], [0.91, 2.22, 33.91], [-3.67, 5.92, 33.85], [-2.31, 7.8, 32.94], [-1.79, 5.92, 33.04], [-0.14, 5.99, 32.34], [1.04, 4.07, 52.6], [2.67, 4.07, 51.82], [3.18, 5.92, 52.08], [-0.43, 9.63, 51.08], [-0.04, 0.36, 51.1], [1.8, 4.07, 50.25], [4.57, 5.92, 49.07], [1.33, 4.07, 48.34], [1.73, 5.92, 48.21], [3.18, 4.07, 47.54], [3.54, 5.92, 47.37], [0.37, 4.08, 46.69], [3.18, 5.91, 45.47], [0.01, 0.36, 44.79], [0.37, 5.92, 44.62], [1.82, 4.07, 43.93], [2.18, 5.92, 43.76], [3.99, 5.93, 43.09], [1.82, 5.91, 41.86], [3.63, 5.92, 41.18], [-0.99, 9.63, 41.01], [0.46, 4.07, 40.32], [0.82, 5.92, 40.15], [2.63, 5.93, 39.48], [0.46, 5.91, 38.25], [2.27, 5.92, 37.57], [2.64, 4.07, 37.44], [4.07, 5.92, 36.7], [-0.5, 9.63, 36.6], [1.25, 5.92, 35.88], [-0.93, 9.64, 34.69], [0.91, 5.92, 33.89], [1.27, 4.07, 33.86], [2.68, 5.9, 32.93], [3.2, 4.07, 33.12], [-0.15, 9.58, 32.35]], "largest_force_eV_per_A": 0.019}, "notes_on_the_results": {"warnings": ["SnWO₄'s bare levels, and so the dipole, are those of its partly filled plane, and may be far from a real surface's. So may the line-up, where the crystals hardly bond.", "The slab of TiO₂ carries a field, by which its levels are put 0.34 eV lower at the interface than in its middle. The values are less sure for that."]}, "run_times": ["structure search with the learned potential PET-MAD and D3 (204 atoms): 446 s on 16 vCPUs (AMD EPYC).", "r²SCAN+rVV10 potentials and edges of a bulk crystal in our DFT code, 2 runs (6 to 24 atoms): 7 to 9 s each on 16 vCPUs (AMD EPYC, Intel Xeon).", "HSE06 band edges of a bulk crystal in our DFT code (24 atoms): 11 s on 60 vCPUs (AMD EPYC).", "HSE06 band edges of a bulk crystal in our DFT code (6 atoms): 8 s on 16 vCPUs (AMD EPYC).", "r²SCAN+rVV10 relaxation of a slab in our DFT code, 3 runs (96 to 204 atoms): 38 to 523 s each on 16 vCPUs (AMD EPYC, Intel Xeon).", "r²SCAN+rVV10 single point of a slab in our DFT code (204 atoms): 269 s on 60 vCPUs (Intel Xeon).", "r²SCAN+rVV10 single point of a slab in our DFT code, 2 runs (96 to 108 atoms): 69 to 152 s each on 16 vCPUs (AMD EPYC, Intel Xeon)."]}